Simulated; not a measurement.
{"series": "Paramagnetic pairs with Sc on a site of Zr in monoclinic ZrO₂, at the charge 0", "what_changes": "its partner (a small v is a vacancy)", "about": "These values are gathered from the members' own records, and the series may have further members that aren't given here. A pair of members is compared in the methods that have both. The methods disagree on it if two put it in opposite orders, each by more than any stated margin, and it's otherwise too close to tell if one is within that margin. Signs are counted likewise. A percentage is null where the mean size is within the margin. Agreement between methods doesn't show that they're right.", "quantities": [{"quantity": "the principal hyperfine coupling of ¹⁷O, for the shell and along the axis where it's largest in HSE06, in MHz", "methods_and_checks": ["These are calculated by DFT in VASP, in HSE06, a dielectric-dependent PBE0, r²SCAN and PBEsol, all at HSE06's static structure, with no spin–orbit coupling. Even in the hybrids, a small isotropic part can be off by tens of per cent or more for that reason, as each record's tests on radicals show. Each cell has one k-point. For the same spin density a coupling goes as 1/S. Against measured couplings, HSE06's median error in size was 7% for nuclei other than transition-metal guests' own, which passed our check, and 39% for those, which missed it: d³ and d⁵ ions were too small, and the d⁷ and d⁸ ions of Co, Ni and Cu too large."], "members": [{"member": "C_O, S = 1/2", "note": "on site 2 of O's 2 kinds (3 Zr at a mean 2.09 Å in the crystal); a small coupling of Zr is rough; never the lowest charge", "HSE06": -37.8, "DD-PBE0": -37.4, "r²SCAN": -47.0, "PBEsol": -34.5}, {"member": "Ge_Zr, S = 1/2", "note": "a small coupling of Zr is rough; perhaps not the lowest state", "HSE06": -234.0, "DD-PBE0": -226.0, "r²SCAN": -251.0, "PBEsol": -185.0}, {"member": "Hf_Zr, S = 1/2", "note": "a small coupling of Zr is rough; perhaps not the lowest state", "HSE06": -291.0, "DD-PBE0": -281.0, "r²SCAN": -299.0, "PBEsol": -171.0}, {"member": "Si_Zr, S = 1/2", "note": "a small coupling of Zr is rough; perhaps not the lowest state", "HSE06": -249.0, "DD-PBE0": -240.0, "r²SCAN": -266.0, "PBEsol": -201.0}, {"member": "Ti_Zr, S = 1/2", "note": "a small coupling of Zr is rough; perhaps not the lowest state", "HSE06": -287.0, "DD-PBE0": -276.0, "r²SCAN": -295.0, "PBEsol": -174.0}, {"member": "v_O, S = 1/2", "note": "on site 2 of O's 2 kinds (3 Zr at a mean 2.09 Å in the crystal); a small coupling of Zr is rough; the PAW file's error in its metal's a is large", "HSE06": -15.0, "DD-PBE0": -14.7, "r²SCAN": -17.7, "PBEsol": -12.1}], "agreement": {"margin": 1.0, "all methods": {"on_each_member's_sign": {"agree": 6, "disagree": 0}, "on_each_pair's_order": {"agree": 10, "disagree": 5}}, "DD-PBE0 against HSE06": {"on_each_member's_sign": {"agree": 6, "disagree": 0}, "on_each_pair's_order": {"agree": 15, "disagree": 0}, "mean_difference": 6.45, "mean_absolute_difference_as_percent_of_the_mean_size": 3.5, "mean_absolute_difference_in_changes_between_members_as_percent_of_their_mean_size": 3.9}, "r²SCAN against HSE06": {"on_each_member's_sign": {"agree": 6, "disagree": 0}, "on_each_pair's_order": {"agree": 15, "disagree": 0}, "mean_difference": -10.3, "mean_absolute_difference_as_percent_of_the_mean_size": 5.6, "mean_absolute_difference_in_changes_between_members_as_percent_of_their_mean_size": 4.7}, "PBEsol against HSE06": {"on_each_member's_sign": {"agree": 6, "disagree": 0}, "on_each_pair's_order": {"agree": 10, "disagree": 5}, "mean_difference": 56.0, "mean_absolute_difference_as_percent_of_the_mean_size": 30.2, "mean_absolute_difference_in_changes_between_members_as_percent_of_their_mean_size": 42.7}}}, {"quantity": "the principal hyperfine coupling of ⁹¹Zr, for the shell and along the axis where it's largest in HSE06, in MHz", "methods_and_checks": ["These are calculated by DFT in VASP, in HSE06, a dielectric-dependent PBE0, r²SCAN and PBEsol, all at HSE06's static structure, with no spin–orbit coupling. Even in the hybrids, a small isotropic part can be off by tens of per cent or more for that reason, as each record's tests on radicals show. Each cell has one k-point. For the same spin density a coupling goes as 1/S. Against measured couplings, HSE06's median error in size was 7% for nuclei other than transition-metal guests' own, which passed our check, and 39% for those, which missed it: d³ and d⁵ ions were too small, and the d⁷ and d⁸ ions of Co, Ni and Cu too large."], "members": [{"member": "C_O, S = 1/2", "note": "on site 2 of O's 2 kinds (3 Zr at a mean 2.09 Å in the crystal); a small coupling of Zr is rough; never the lowest charge", "HSE06": -27.6, "DD-PBE0": -29.7, "r²SCAN": -27.6, "PBEsol": -43.4}, {"member": "Ge_Zr, S = 1/2", "note": "a small coupling of Zr is rough; perhaps not the lowest state", "HSE06": 14.5, "DD-PBE0": 13.5, "r²SCAN": 12.1, "PBEsol": 9.94}, {"member": "Hf_Zr, S = 1/2", "note": "a small coupling of Zr is rough; perhaps not the lowest state", "HSE06": 12.5, "DD-PBE0": 11.4, "r²SCAN": 11.1, "PBEsol": 8.15}, {"member": "Si_Zr, S = 1/2", "note": "a small coupling of Zr is rough; perhaps not the lowest state", "HSE06": 14.1, "DD-PBE0": 13.1, "r²SCAN": 12.4, "PBEsol": 10.3}, {"member": "Ti_Zr, S = 1/2", "note": "a small coupling of Zr is rough; perhaps not the lowest state", "HSE06": 11.2, "DD-PBE0": 10.8, "r²SCAN": 10.3, "PBEsol": 8.33}, {"member": "v_O, S = 1/2", "note": "on site 2 of O's 2 kinds (3 Zr at a mean 2.09 Å in the crystal); a small coupling of Zr is rough; the PAW file's error in its metal's a is large", "HSE06": -115.0, "DD-PBE0": -113.0, "r²SCAN": -113.0, "PBEsol": -117.0}], "agreement": {"margin": 1.0, "all methods": {"on_each_member's_sign": {"agree": 6, "disagree": 0}, "on_each_pair's_order": {"agree": 12, "disagree": 0, "too_close_to_tell": 3}}, "DD-PBE0 against HSE06": {"on_each_member's_sign": {"agree": 6, "disagree": 0}, "on_each_pair's_order": {"agree": 13, "disagree": 0, "too_close_to_tell": 2}, "mean_difference": -0.6, "mean_absolute_difference_as_percent_of_the_mean_size": 3.9, "mean_absolute_difference_in_changes_between_members_as_percent_of_their_mean_size": 2.9}, "r²SCAN against HSE06": {"on_each_member's_sign": {"agree": 6, "disagree": 0}, "on_each_pair's_order": {"agree": 12, "disagree": 0, "too_close_to_tell": 3}, "mean_difference": -0.733, "mean_absolute_difference_as_percent_of_the_mean_size": 4.3, "mean_absolute_difference_in_changes_between_members_as_percent_of_their_mean_size": 3.6}, "PBEsol against HSE06": {"on_each_member's_sign": {"agree": 6, "disagree": 0}, "on_each_pair's_order": {"agree": 13, "disagree": 0, "too_close_to_tell": 2}, "mean_difference": -5.56, "mean_absolute_difference_as_percent_of_the_mean_size": 17.1, "mean_absolute_difference_in_changes_between_members_as_percent_of_their_mean_size": 9.6}}}]}